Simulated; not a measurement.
{"formula": "HfNb4S8", "space_group": "P6_3/mmc", "property": "orbital make-up of the electronic states", "method": {"name": "r²SCAN, with Löwdin's projections of the states", "program": "our DFT code", "known_error": "In our tests on 61 crystals, our DFT code and VASP agreed within 0.05 eV on a centre and 1 point on a share nine times in ten, but another choice of orbitals often changes a share by 10 to 60% of itself, and typically moves a centre by 0.1 eV, or by 0.3 for an early metal's d and 0.7 for a metal's p."}, "notes": ["Our DFT code projects the states on free atoms' orbitals, made orthogonal by Löwdin's method, and our own script averages over energy, so counts and shares are approximate.", "A shell's centre is the mean energy of the middle 80% of its filled states, over all its element's atoms, and its marks are the means around their 10% and 90% points. Its count includes its share of the bonds, so a formally empty shell has one too.", "Energies are from the valence-band top, and states are counted down to −17 eV. A shell may have gaps between its marks, so its centre is a mean and needn't be a level. Weight in a distant band can pull a mark far out, and the centre too.", "The shares of the highest filled and the lowest empty state are means over any states that are degenerate with them. Those within 0.3 eV can differ, since a flatter band nearby can outweigh that state.", "The rest of the states lies in shells that aren't named, such as most elements' outer s, or in no orbital, as between the atoms. Most metals' empty p shells aren't projected on, so their neighbours' counts and shares take in part of that weight.", "These states are calculated without spin–orbit coupling, which would split Hf 5d."], "caution": "The crystal's structure or ground state is in some doubt; see the notes after the results.", "structure": {"cell": {"a": 6.699, "c": 12.752}, "sites": [["Hf", "2a", 0, 0, 0], ["Nb", "2b", 0, 0, 0.25], ["Nb", "6h", 0.4941, 0.9882, 0.25], ["S", "4f", "1/3", "2/3", 0.125], ["S", "12k", 0.1681, 0.3362, 0.6264]], "relaxed_in": "r²SCAN", "starting_structure": "a guess, made by putting other elements into another crystal's structure, and relaxing or resizing it with learned potentials"}, "values": {"filled_shells": {"Hf 5d": {"electrons_per_atom": 2.6, "centre_eV": null, "lower_mark_eV": null, "upper_mark_eV": -1.9}, "Nb 4d": {"electrons_per_atom": 4.2, "centre_eV": -3.68, "lower_mark_eV": null, "upper_mark_eV": -1.1}, "S 3p": {"electrons_per_atom": 4.4, "centre_eV": -4.63, "lower_mark_eV": -6.6, "upper_mark_eV": -2.8}}, "shares_within_0.3_eV_of_the_valence_band_top_percent": {"Nb 4d": 63, "S 3p": 27, "Hf 5d": 4, "the rest": 6}, "shares_within_0.3_eV_of_the_conduction_band_bottom_percent": {"Hf 5d": 54, "Nb 4d": 29, "S 3p": 9, "the rest": 8}, "shares_of_the_highest_filled_state_percent": {"Nb 4d": 66, "S 3p": 28, "the rest": 6}, "shares_of_the_lowest_empty_state_percent": {"Hf 5d": 43, "Nb 4d": 34, "S 3p": 11, "the rest": 12}}, "ground_state": {"method": "r²SCAN", "program": "our DFT code", "energy_above_hull_meV_per_atom": 0, "magnetic_order": "none"}, "notes_on_the_results": {"notes": ["Part of Hf 5d lies far down, among the s bands, which pull its lower mark down to −13.2 eV, and can pull its centre too, which comes out at −5.70 eV, so neither is given as a value.", "Part of Nb 4d lies far down, among the s bands, which pull its lower mark down to −9.6 eV, so that isn't given as a value.", "The remaining notes are on the crystal's structure and ground state.", "In r²SCAN, a gap as narrow as this crystal's is often half the real one, or less."]}, "run_times": {"this_property": ["Our DFT code, r²SCAN single point with density of states (26 atoms, 108 k-points, 500-point k-mesh for the density of states): 30 s on 16 vCPUs (AMD EPYC)."]}}